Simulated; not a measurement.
{"title": "Diffusion of I through Ir, as an interstitial", "series": ["I in elemental metals, between the sites", "Light impurities in Ir, between the sites"], "method": "Plane-wave PAW DFT in VASP 6.6.1, in a neutral periodic cell of the ideal crystal, of fixed size, with no spin–orbit coupling. The supercells have no spin, though PBEsol tested the guest's main structures for a moment. The learned potentials PET-OMat-S 1.0 and PET-MAD-S 1.6 proposed structures and shaped the optimiser's steps, and give none of the values. r²SCAN relaxed them with quicker settings: a coarse 2×2×2 k-mesh, a smearing of 0.2 eV, a cutoff of 400 eV, and softer PAW datasets, some with fewer semicore shells. Those also gave the guest's force constants, by central differences with the host held still. Its final energies are single points at 500 eV, with the recommended or harder datasets, on a 5×5×5 mesh in the coarse mesh's density (Harris's energy), extrapolated from a smearing of 0.1 eV to none. For those each structure was given any symmetry that it had within 0.1 Å, and stretched to those datasets' lattice, which was relaxed at 800 eV. r²SCAN+rVV10, PBEsol and RPBE gave single points at those structures on the coarse mesh, stretched to each one's own lattice (for r²SCAN+rVV10 only to first order, by the pressure), and take r²SCAN's correction for the mesh and its force constants. Each relaxed its own gases and elements.", "search": "Between them the potentials found 11 forms and tried 97 paths. r²SCAN's runs on those that could matter numbered 32 for single points, 1 for relaxations and 1 for searches for saddles. Each new saddle that converged was followed down to its ends. Twenty random cases were searched again, harder and from another seed but with the same potentials. They gave no path that was over 0.02 eV (1%) lower. The guest may push out a host atom that stays near, but the crystal has no other defect. In a real film, grain boundaries are often much faster than the lattice.", "definitions": "A migration barrier is the highest saddle of the lowest path found on which the guest can travel without end in those directions, over its lowest form. Directions are on the conventional cell's three axes. The diffusivity is a lone interstitial's, from harmonic transition-state theory for each hop found, summed over the crystal's network of them. It counts only the guest's own vibrations, and leaves out the host's, tunnelling, recrossing, expansion, melting and changes of phase. The theory fails where a barrier is under a few kT, and an error of 0.1 eV is 0.75 decades at 400 °C. The activation energy and D₀ are those of the tangent to ln D against 1/kT. The permeability is the interstitials' steady flux times a film's thickness, with 1 bar of each named gas on one side and no guest on the other. It assumes a dilute solution, surfaces in equilibrium with the gases, and that no compound of the guest forms, so under a reactive gas it's only a coefficient, to be scaled down to the guest's real activity. A relaxation volume is the defect's swelling of the crystal at a fixed shape: the rise in the cell's pressure times its volume, over the bulk modulus for an even scaling of the perfect crystal. A free crystal's can differ much where the crystal is anisotropic or its atoms shift under pressure, and a small one even in sign. The strain energy is roughly what the even swelling would release, and hasn't been taken off.", "known_errors": "We found no sound measurement for this sort of guest and host, so these values are unchecked. In tests, a still finer mesh moved barriers by up to 0.04 eV (3%) in eight cases, harder datasets at 600 eV by up to 0.01 eV (1%) in six, and a self-consistent density by as much in five. The fine mesh's own correction can be 0.2 eV (about 10%), so the path that the coarse one chose may not be quite the lowest. The cell's size wasn't tested. Relaxation volumes come from the coarse mesh, and were up to 12% off for five interstitials, and probably about 20% for copper's vacancy, though one doubtful test gave 50%. A hop that seemed to lie well under the highest had only one single point, which can miss its top.", "doubts": ["Some of these results are doubtful; see the notes after them."], "host": {"name": "Ir", "structure": "face-centred cubic", "space_group": "Fm-3m (225)", "r²SCAN lattice constants, Å": [3.853, 3.853, 3.853], "r²SCAN bulk modulus, under a uniform stretch with no relaxation, GPa": 378, "supercell": "108 sites, about 12 Å or more from their images"}, "traps": "In r²SCAN, a vacancy binds this guest by 9.52 eV. With vacancies in equilibrium, r²SCAN has only about 10^-60 of the guests as interstitials at 400 °C. So a measured diffusivity would be that much lower, unless the guest moves faster with vacancies, which wasn't calculated. Such traps lower the effective diffusivity, but not the steady permeation by interstitials.", "values": {"migration barrier in all three dimensions, eV": {"static": {"r²SCAN": 1.71, "r²SCAN+rVV10": 1.74, "PBEsol": 1.74, "RPBE": 1.56}, "with zero-point energies": {"r²SCAN": 1.7, "r²SCAN+rVV10": 1.73, "PBEsol": 1.73, "RPBE": 1.55}}, "agreement": "r²SCAN, r²SCAN+rVV10, PBEsol and RPBE put the lowest static barrier from 1.56 to 1.74 eV, a spread of 11% of r²SCAN's value.", "diffusivity": {"log₁₀ D, with D in m²/s": {"100 °C": {"r²SCAN": -28.9, "r²SCAN+rVV10": -29.3, "PBEsol": -29.3, "RPBE": -26.9}, "400 °C": {"r²SCAN": -18.6, "r²SCAN+rVV10": -18.8, "PBEsol": -18.8, "RPBE": -17.5}, "800 °C": {"r²SCAN": -13.8, "r²SCAN+rVV10": -14.0, "PBEsol": -14.0, "RPBE": -13.1}}, "activation energy at 400 °C, eV": {"r²SCAN": 1.71, "r²SCAN+rVV10": 1.74, "PBEsol": 1.74, "RPBE": 1.56}, "log₁₀ D₀ at 400 °C, with D₀ in m²/s": {"r²SCAN": -5.8, "r²SCAN+rVV10": -5.8, "PBEsol": -5.8, "RPBE": -5.8}}, "log₁₀ of the permeability, in atoms m⁻¹ s⁻¹": {"under I₂": {"100 °C": {"r²SCAN": -178.1, "r²SCAN+rVV10": -178.5, "PBEsol": -177.2, "RPBE": -169.0}, "400 °C": {"r²SCAN": -91.0, "r²SCAN+rVV10": -91.2, "PBEsol": -90.4, "RPBE": -85.9}, "800 °C": {"r²SCAN": -50.5, "r²SCAN+rVV10": -50.6, "PBEsol": -50.2, "RPBE": -47.3}}, "under HI and H₂": {"100 °C": {"r²SCAN": -179.8, "r²SCAN+rVV10": -180.0, "PBEsol": -179.0, "RPBE": -170.2}, "400 °C": {"r²SCAN": -92.1, "r²SCAN+rVV10": -92.3, "PBEsol": -91.7, "RPBE": -86.8}, "800 °C": {"r²SCAN": -51.4, "r²SCAN+rVV10": -51.5, "PBEsol": -51.1, "RPBE": -48.0}}}}, "the lowest form, in r²SCAN": {"form": "The guest lies 1.93 Å from the nearest site, which is one of Ir.", "guest's nearest atoms' distances, Å": {"Ir": [2.36, 2.36, 2.36, 2.36, 2.36, 2.36]}, "guest's Bader charge, e": 0.88, "guest's Bader volume, Å³": 12.9, "quanta of the guest's vibrations, meV": [34, 34, 34], "relaxation volume, Å³": 35.2, "strain energy of the fixed cell, eV": 0.95, "atoms around the guest (x y z from it, Å)": "Ir 0.00 0.00 -2.36; Ir 0.00 0.00 2.36; Ir -2.36 0.00 0.00; Ir 2.36 0.00 0.00; Ir 0.00 -2.36 0.00; Ir 0.00 2.36 0.00; Ir -1.93 -1.93 -1.93; Ir -1.93 1.93 -1.93; Ir 1.93 -1.93 -1.93; Ir 1.93 1.93 -1.93; Ir -1.93 -1.93 1.93; Ir -1.93 1.93 1.93; Ir 1.93 -1.93 1.93; Ir 1.93 1.93 1.93"}, "the highest saddle for travel in all three dimensions, in r²SCAN": {"on a hop in which": "the guest moves 1.29 Å and an atom of Ir moves 1.21 Å", "form": "The guest lies 1.33 Å from the nearest site, which is one of Ir. Site with no atom of its own within 0.7 Å: Ir (1.3 Å from the guest). An atom of Ir (2.2 Å from the guest) lies off the sites, or shares one.", "guest's nearest atoms' distances, Å": {"Ir": [2.24, 2.27, 2.27, 2.36]}, "guest's Bader charge, e": 0.81, "guest's Bader volume, Å³": 13.8, "quanta of the guest's vibrations across the path, meV": [36, 37], "relaxation volume, Å³": 37.7, "strain energy of the fixed cell, eV": 1.09, "atoms around the guest (x y z from it, Å)": "Ir -0.96 1.79 -0.96; Ir -0.98 -1.33 1.56; Ir 1.56 -1.33 -0.98; Ir 1.47 1.11 1.47; Ir -0.69 -1.07 -2.67; Ir -2.67 -1.07 -0.69; Ir 1.23 0.93 -2.64; Ir -2.64 0.93 1.23; Ir -0.69 -3.00 -0.69; Ir -0.65 2.89 1.36; Ir 1.36 2.89 -0.65; Ir -0.69 0.89 3.19; Ir 3.19 0.89 -0.69; Ir 1.24 -2.96 1.24"}, "path": {"about": "These hops can be repeated without end, with any steps between forms that differ by under 0.35 Å, which are taken to have no barrier and aren't listed. Energies here are r²SCAN's with the quicker settings, which can be 0.1 eV or more off, over form A, which is the lowest. A form with no energy wasn't fully relaxed in DFT, and its shape may be a learned potential's.", "forms": {"A": {"energy, eV": 0.0, "form": "The guest lies 1.93 Å from the nearest site, which is one of Ir.", "guest's nearest atoms' distances, Å": {"Ir": [2.36, 2.36, 2.36, 2.36, 2.36, 2.36]}}, "B": {"energy, eV": null, "form": "The guest is on a site of Ir, 0.64 Å from its centre. Site with no atom of its own within 0.7 Å: Ir (3.3 Å from the guest). An atom of Ir (2.4 Å from the guest) lies off the sites, or shares one. An atom of Ir (3.9 Å from the guest) lies off the sites, or shares one.", "guest's nearest atoms' distances, Å": {"Ir": [2.37, 2.44, 2.5, 2.5, 2.58, 2.78, 2.79, 2.97, 2.97]}}, "C": {"energy, eV": null, "form": "The guest lies 0.9 Å from the nearest site, which is one of Ir. Site with no atom of its own within 0.7 Å: Ir (0.9 Å from the guest). An atom of Ir (2.3 Å from the guest) lies off the sites, or shares one.", "guest's nearest atoms' distances, Å": {"Ir": [2.33, 2.4, 2.43, 2.44, 2.48, 2.88, 2.89, 2.98, 2.98, 3.01]}}, "D": {"energy, eV": null, "form": "The guest lies 0.73 Å from the nearest site, which is one of Ir. Site with no atom of its own within 0.7 Å: Ir (0.7 Å from the guest). An atom of Ir (2.3 Å from the guest) lies off the sites, or shares one.", "guest's nearest atoms' distances, Å": {"Ir": [2.31, 2.42, 2.42, 2.47, 2.48, 2.81, 2.9, 2.91, 2.95]}}, "E": {"energy, eV": null, "form": "The guest lies 1.65 Å from the nearest site, which is one of Ir.", "guest's nearest atoms' distances, Å": {"Ir": [2.27, 2.27, 2.27, 2.27]}}}, "hops": [{"from": "A", "to": "B", "top, eV": null, "note": "No saddle was shown to join these forms. The path is a learned potential's or a straight one, which DFT checked only by single points."}, {"from": "B", "to": "C", "top, eV": null, "note": "No saddle was shown to join these forms. The path is a learned potential's or a straight one, which DFT checked only by single points."}, {"from": "D", "to": "E", "in which": "the guest moves 1.29 Å and an atom of Ir moves 1.21 Å", "top, eV": 1.69}, {"from": "E", "to": "D", "in which": "the guest moves 1.29 Å and an atom of Ir moves 1.21 Å", "top, eV": 1.69}, {"from": "C", "to": "B", "top, eV": null, "note": "No saddle was shown to join these forms. The path is a learned potential's or a straight one, which DFT checked only by single points."}, {"from": "B", "to": "A", "top, eV": null, "note": "No saddle was shown to join these forms. The path is a learned potential's or a straight one, which DFT checked only by single points."}]}, "notes_on_the_results": {"doubts": ["The fixed cell holds 0.95 eV of strain with the lowest interstitial, and in a larger one its energy would probably be lower by half of that or more.", "The fixed cell holds 1.09 eV of strain with the highest saddle, and in a larger one its energy would probably be lower by half of that or more."]}, "run_times": ["a perfect crystal, relaxed in r²SCAN in VASP, 3 runs (1 atoms): 59 to 123 s each on 32 vCPUs (AMD EPYC, Intel Xeon).", "a perfect crystal, relaxed in PBEsol in VASP, 2 runs (1 atoms): 42 to 45 s each on 32 vCPUs (AMD EPYC).", "a perfect crystal, relaxed in RPBE in VASP, 2 runs (1 atoms): 52 to 57 s each on 32 vCPUs (AMD EPYC).", "a perfect crystal, relaxed in r²SCAN+rVV10 in VASP, 2 runs (1 atoms): 91 to 92 s each on 32 vCPUs (AMD EPYC).", "a reference gas, relaxed in r²SCAN in VASP, with its vibrations, 3 runs (2 atoms): 191 to 381 s each on 16 vCPUs (AMD EPYC, Intel Xeon).", "a reference gas, relaxed in PBEsol in VASP, with its vibrations, 3 runs (2 atoms): 65 to 195 s each on 16 vCPUs (AMD EPYC).", "a reference gas, relaxed in RPBE in VASP, with its vibrations, 3 runs (2 atoms): 65 to 102 s each on 16 vCPUs (AMD EPYC).", "a reference gas, relaxed in r²SCAN+rVV10 in VASP, with its vibrations, 3 runs (2 atoms): 435 to 550 s each on 16 vCPUs (AMD EPYC, Intel Xeon).", "single points in r²SCAN and r²SCAN+rVV10 in VASP, with Bader charges by critic2, and r²SCAN's levels on the fine mesh, 3 runs (108 to 109 atoms): 1,779 to 4,355 s each on 32 vCPUs (AMD EPYC, Intel Xeon).", "a PBEsol single point in VASP, on the coarse mesh, 3 runs (108 to 109 atoms): 445 to 724 s each on 16 vCPUs (AMD EPYC, Intel Xeon).", "a RPBE single point in VASP, on the coarse mesh, 3 runs (108 to 109 atoms): 850 to 1,044 s each on 16 vCPUs (AMD EPYC, Intel Xeon).", "a search for forms and paths with the learned potential PET-OMat-S 1.0, which only proposes structures (109 atoms): 588 s on 8 vCPUs (AMD EPYC).", "a search for forms and paths with the learned potential PET-MAD-S 1.6, which only proposes structures (109 atoms): 1,557 s on 8 vCPUs (AMD EPYC).", "the choice of the next runs, with any further paths from the learned potential PET-OMat-S 1.0, 4 runs: 3 to 6 s each on 4 vCPUs (AMD EPYC, Intel Xeon).", "a r²SCAN single point in VASP, to screen a proposed structure, 32 runs (109 atoms): 659 to 2,202 s each on 16 vCPUs (AMD EPYC, Intel Xeon).", "a r²SCAN relaxation in VASP, with the guest's force constants (109 atoms): 5,153 s on 32 vCPUs (AMD EPYC).", "a r²SCAN search for a saddle in VASP, with the guest's force constants and a descent to its ends (109 atoms): 11,488 s on 32 vCPUs (AMD EPYC).", "PBEsol single points in VASP, with and without spin, 2 runs (109 atoms): 2,022 to 2,203 s each on 16 vCPUs (Intel Xeon)."]}